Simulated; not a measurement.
{"formula": "CsH3F4", "space_group": "R-3c", "property": "lattice thermal conductivity", "of": {"temperature_K": 300}, "method": {"name": "harmonic phonons by finite displacements in r²SCAN", "program": "Our DFT code for the forces and phonopy 4.13 for the interpolation, with our own scripts for the force constants and sums", "known_error": "In our tests of r²SCAN, 11 of 136 crystals with a measured structure had an imaginary mode, and in 7 crystals whose lowest mode was at 20i to 73i cm⁻¹, VASP's lay within 9 cm⁻¹ of it."}, "notes": ["The remaining notes are on the crystal's structure and ground state.", "The gap of a halide in r²SCAN is typically 25 to 35% too narrow, by our tests."], "caution": "Some of these results are doubtful; see the notes after them.", "structure": {"cell": {"a": 8.098, "c": 12.741}, "sites": [["Cs", "6b", 0, 0, 0], ["H", "18e", 0.176, 0, 0.25], ["F", "6a", 0, 0, 0.25], ["F", "18e", 0.2967, 0, 0.25]], "relaxed_in": "r²SCAN", "starting_structure": "a guess, made by putting other elements into another crystal's structure, and relaxing or resizing it with learned potentials"}, "values": {"conductivity_W_per_m_K": null}, "ground_state": {"method": "r²SCAN", "program": "our DFT code", "energy_above_hull_meV_per_atom": 0, "magnetic_order": "none"}, "notes_on_the_results": {"notes": ["No conductivity was calculated, since the Boltzmann equation needs every phonon to be real.", "There are imaginary modes at 2 of the 6 wavevectors that were calculated. The lowest calculated mode is 24i cm⁻¹ at Γ. It has 84% of its kinetic energy on F and 16% on Cs, and moves the atoms mostly along c. F moves furthest. So the crystal would probably distort at 0 K, unless zero-point motion prevents it. Heat can make such a structure stable, which harmonic phonons can't show."]}, "run_times": {"this_property": ["Our DFT code, r²SCAN single point, 13 runs (16 atoms, 4×4×4 k-mesh): 16 to 36 s each on 4 vCPUs (Intel Xeon), summing to 5.3 min.", "Our DFT code, r²SCAN single point, 48 runs: from 10 s (32 atoms, 32 k-points) to 54 s (64 atoms, 16 k-points) on 16 vCPUs (Intel Xeon), summing to 18 min.", "Our DFT code, r²SCAN DFPT permittivity and Born charges with their ground state (16 atoms, 50 k-points, further k-points of its own for the field's response): 12 s on 16 vCPUs (Intel Xeon).", "phonopy, phonon spectrum and thermal properties from given force constants (16 atoms): 7 s on 4 vCPUs (Intel Xeon).", "phonopy, phonon density of states from given force constants (16 atoms): 3 s on 4 vCPUs (Intel Xeon).", "Together these used 5.1 vCPU-hours."]}}